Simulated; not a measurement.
{"property": "how strain changes a point defect's energies", "host": "α-quartz", "formula": "SiO2", "defect": "As on a site of Si paired with N on a site of O", "symbol": "As_Si–N_O", "method": "Plane-wave PAW DFT, in a supercell of 144 sites with one k-point away from Γ, Gaussian smearing of 0.01 eV and no symmetry, at 0 K and without vibrations, dispersion or spin–orbit coupling. Each charge starts from its own lowest site, structure and spin, which a search of many sites, rebonded shapes and random moves had found in r²SCAN and HSE06, without strain and with an older build. HSE06 relaxed the atoms to 0.005 eV/Å without strain, and to 0.01 at each strain of the series. DD-r²SCAN and r²SCAN each moved the atoms again, without strain. Each method has its own lattice and elastic constants, and its cutoff's middle is 510 eV in HSE06, 570 eV in DD-r²SCAN and 570 eV in r²SCAN. DD-r²SCAN is a dielectric-dependent global hybrid on r²SCAN, whose 41.7% of exact exchange is the inverse of r²SCAN's optical permittivity. G₀W₀ gives only the slope of the host's gap, on r²SCAN's orbitals and lattice and among 4×4×2 k-points, and warned that its gap or screening isn't converged. Each relaxed cell was searched for lower electronic states, with an open shell's net spin held. A strained one starts from the unstrained structure and magnetic order, so another form may come lower under strain. Dipoles come from the stress less the perfect supercell's, averaged over the defect's own symmetry. Charged formation energies have Kumagai and Oba's correction, with r²SCAN's static permittivity and its slope in the strain. Their dipoles take the band edge's own slope, in place of the program's estimated offset.", "known_error": "Against measurements, and as a share of their mean size, HSE06 missed the volumes of 12 dopants in Si, Ge, GaAs and diamond by 20% on average, the pressure shifts of 16 levels in Si, Ge, GaAs and InP by 19%, and the traceless dipoles of 6 defects in Si and diamond by 26%, with every clear sign right. Most of those levels' shifts are largely the band's own. No other host was checked, and so no oxide or nitride.", "definitions": "Strain and stress are positive in tension. The conventional cell's a lies along x and its b in the plane of x and y, and tensors are listed as xx, yy, zz, yz, xz and xy. The elastic dipole is minus the formation energy's slope in the strain, with the atoms' chemical potentials fixed. The relaxation volume is that energy's slope in the pressure, where 1 Å³ is 6.24 meV/GPa. It's the crystal's change of volume at a fixed number of sites. An atom's listed neighbours are only its nearest, and may leave out bonds that are over about a tenth longer. A charged defect's values depend on where its electrons go, and have the Fermi level tied to the valence band's top unless they name the conduction band. Where a strain splits either edge, dipoles and slopes take its mean, while the series takes the highest valence state and the lowest conduction one. Under biaxial strain the crystal is a film on the named plane with a free face, and under uniaxial stress a bar along the named direction with free sides, both by linear elasticity. Slopes are for the printed orientation under each equivalent plane or direction. The series takes at each sign the one that lowers the energy most, as if the defect could turn. Each charge is oriented and turned by itself, so the difference of two charges' printed slopes needn't be a level's. The values hold only for the printed form and its copies under the host's symmetry. Any form on an unlike site or along an unlike bond wasn't strained, though it can lie close in energy and have slopes of the other sign.", "notes": ["In this host relaxation volumes, and the slopes that follow from them, can depend on the supercell's size. In r²SCAN a larger supercell changed 5 of 14 tested states' relaxation volumes in this host by 12 to 26%.", "A charged state's volume from the pressure series' energies is rough in this host. A level that involves a strongly relaxed state can depend on the cell. ", "By the search it can also take the charge -2, at which it wasn't strained.", "All the methods share a supercell and k-point that needn't have the host's symmetry. Where an unpaired electron has nearly equal orbitals to choose from, that can pick one or turn the dipole."], "host_crystal": {"space_group": "P3_221", "a_b_c_Å": {"HSE06": [4.982, 4.982, 5.467], "DD-r²SCAN": [4.904, 4.904, 5.392], "r²SCAN": [4.919, 4.919, 5.416]}, "volume_per_atom_Å3": {"HSE06": 13.06, "DD-r²SCAN": 12.48, "r²SCAN": 12.61}, "bulk_modulus_GPa": {"HSE06": 32, "DD-r²SCAN": 36, "r²SCAN": 38}, "elastic_constants_in_HSE06_GPa": {"C11": 87, "C12": -3, "C13": 7, "C14": 20, "C24": -20, "C33": 94, "C44": 55, "C56": 20, "C66": 45}, "band_gap_eV": {"HSE06": 7.7, "DD-r²SCAN": 10.63, "r²SCAN": 6.61}, "gap_under_pressure_meV_per_GPa": {"HSE06": 105.0, "DD-r²SCAN": 129.0, "r²SCAN": 93.1, "G₀W₀": 77.2}, "dipole_to_add_per_unit_charge_for_the_conduction_band_in_HSE06_eV": [3.5, 3.5, 3.0, 0.0, 0.0, 0.0]}, "states": [{"charge": 1, "net_spin_μB": 1, "structure_in_HSE06": {"point_group_within_0.04_Å": "1", "in_words": "One N has 1 As at 1.76 Å and 1 Si at 1.77 Å, and lies 0.25 Å from a site of O, which in the perfect crystal has 2 neighbours at a mean 1.61 Å. One As has 3 O at 1.67 to 1.68 Å and 1 N at 1.76 Å, and lies on a site of Si, which in the perfect crystal has 4 neighbours at a mean 1.61 Å. The largest moments, in μB, are 0.77 on N.", "nearest_atoms_Å": ["N -0.06 -0.59 -0.67", "As 0.00 0.62 0.61", "O -0.48 2.08 -0.04", "O -1.04 0.08 1.81", "O 1.48 0.95 1.30", "Si 1.11 -1.77 -1.26"]}, "Bader_charges_and_volumes_in_HSE06": "N -1.23 e and 18.3 Å³; As +2.91 e and 7.8 Å³; the perfect host's O -1.68 e and 18.2 Å³; the perfect host's Si +3.35 e and 2.7 Å³", "elastic_dipole_eV": {"HSE06": [-2.4, -0.5, -0.7, 0.7, -0.3, -0.1], "DD-r²SCAN": [-2.3, -0.4, -0.2, 0.8, -0.3, -0.3], "r²SCAN": [-2.1, -0.2, 0.1, 0.8, 0.0, -0.2]}, "relaxation_volume_Å3": {"HSE06": -6.2, "DD-r²SCAN": -4.7, "r²SCAN": -3.3}, "relaxation_volume_with_the_Fermi_level_at_the_conduction_band_Å3": {"HSE06": 10.6, "DD-r²SCAN": 16.0, "r²SCAN": 11.6}, "slopes_of_the_formation_energy": {"meV_per_%_of_biaxial_strain": {"(0 0 1)": {"HSE06": 28, "DD-r²SCAN": 27, "r²SCAN": 23}}, "meV_per_%_of_strain_under_uniaxial_stress": {"[1 0 0]": {"HSE06": 26, "DD-r²SCAN": 26, "r²SCAN": 24}, "[1 1 0]": {"HSE06": 7, "DD-r²SCAN": 6, "r²SCAN": 4}, "[0 1 0]": {"HSE06": 8, "DD-r²SCAN": 3, "r²SCAN": 1}}}}, {"charge": 0, "net_spin_μB": 0, "structure_in_HSE06": {"point_group_within_0.1_Å": "1", "in_words": "One N has 1 As at 1.65 Å and 1 Si at 1.67 Å, and lies 0.25 Å from a site of O, which in the perfect crystal has 2 neighbours at a mean 1.61 Å. One As has 1 N at 1.65 Å and 3 O at 1.71 Å, and lies on a site of Si, which in the perfect crystal has 4 neighbours at a mean 1.61 Å.", "nearest_atoms_Å": ["N -0.04 -0.53 -0.65", "As -0.03 0.56 0.59", "Si 1.04 -1.67 -1.19", "O 1.43 0.99 1.38", "O -0.60 2.10 0.12", "O -1.03 0.14 1.91"]}, "Bader_charges_and_volumes_in_HSE06": "N -1.81 e and 20.3 Å³; As +2.86 e and 8.0 Å³", "elastic_dipole_eV": {"HSE06": [-0.7, -0.1, 0.0, 1.3, -1.7, -0.6], "DD-r²SCAN": [-0.6, 0.2, 0.3, 1.4, -1.7, -0.7], "r²SCAN": [-0.4, 0.3, 0.6, 1.5, -1.5, -0.5]}, "relaxation_volume_Å3": {"HSE06": -1.4, "DD-r²SCAN": -0.2, "r²SCAN": 0.6}, "slopes_of_the_formation_energy": {"meV_per_%_of_biaxial_strain": {"(0 0 1)": {"HSE06": 8, "DD-r²SCAN": 4, "r²SCAN": 2}}, "meV_per_%_of_strain_under_uniaxial_stress": {"[1 0 0]": {"HSE06": 12, "DD-r²SCAN": 12, "r²SCAN": 11}, "[1 1 0], [0 1 0]": {"HSE06": -1, "DD-r²SCAN": -3, "r²SCAN": -4}}}}], "levels": [{"transition": "(+1/0)", "above_the_valence_band_eV": {"HSE06": 1.57, "DD-r²SCAN": 3.39, "r²SCAN": 0.79}, "growth_of_its_distance_from_the_valence_band_meV_per_GPa": {"HSE06": 30, "DD-r²SCAN": 28, "r²SCAN": 25}, "growth_of_its_distance_from_the_conduction_band_meV_per_GPa": {"HSE06": 75, "DD-r²SCAN": 101, "r²SCAN": 69}}], "agreement_of_the_methods": "Each of the defect's volumes and slopes has 3 methods. Of the 8 that aren't close to zero, they differ on the sign of 1 (the volume of the charge 0), and their range is a median 26% of the largest size. They agree on the order of the charges' volumes.", "series_in_HSE06": {"hydrostatic_pressure": {"volume_change_%": [-1.5, 0.0, 1.5], "pressure_GPa": [0.52, 0.0, -0.45], "band_gap_eV": [7.754, 7.702, 7.649], "charge_+1": {"change_in_formation_energy_meV": [-17, 0, 23], "the_same_at_the_conduction_band_meV": [35, 0, -30], "mean_distance_from_N_to_its_1_nearest_As_Å": [1.756, 1.756, 1.756], "mean_distance_from_As_to_its_3_nearest_O_Å": [1.673, 1.674, 1.674]}, "charge_0": {"change_in_formation_energy_meV": [-5, 0, 8], "mean_distance_from_N_to_its_1_nearest_As_Å": [1.647, 1.647, 1.646], "mean_distance_from_As_to_its_1_nearest_N_Å": [1.647, 1.647, 1.646]}, "(+1/0)_above_the_valence_band_eV": [1.584, 1.572, 1.556]}, "biaxial_strain_on_(0 0 1)": {"strain_%": [-2.0, -1.0, 0.0, 1.0, 2.0], "stress_GPa": [-1.82, -0.88, 0.0, 0.78, 1.53], "volume_change_per_unit_strain": 1.85, "band_gap_eV": [7.834, 7.768, 7.702, 7.633, 7.55], "rise_of_the_valence_top_beyond_its_mean_slope_meV": [-1, -1, 0, 4, 21], "charge_+1": {"change_in_formation_energy_meV": [-53, -28, 0, 32, 82], "the_same_at_the_conduction_band_meV": [78, 38, 0, -37, -70], "mean_distance_from_N_to_its_1_nearest_As_Å": [1.756, 1.757, 1.756, 1.756, 1.755], "mean_distance_from_As_to_its_3_nearest_O_Å": [1.673, 1.673, 1.674, 1.674, 1.674]}, "charge_0": {"change_in_formation_energy_meV": [-13, -8, 0, 12, 29], "mean_distance_from_N_to_its_1_nearest_As_Å": [1.648, 1.648, 1.647, 1.645, 1.644], "mean_distance_from_As_to_its_1_nearest_N_Å": [1.648, 1.648, 1.647, 1.645, 1.644]}, "(+1/0)_above_the_valence_band_eV": [1.611, 1.591, 1.572, 1.551, 1.519]}, "uniaxial_stress_along_[1 0 0]_unless_another_is_named": {"strain_%": [-1.0, 0.0, 1.0], "stress_GPa": [-0.8, 0.0, 0.8], "volume_change_per_unit_strain": 0.89, "band_gap_eV": [7.733, 7.702, 7.657], "rise_of_the_valence_top_beyond_its_mean_slope_meV": [0, 0, 13], "charge_+1": {"direction": ["[1 0 0]", null, "[1 1 0]"], "change_in_formation_energy_meV": [-26, 0, 19], "the_same_at_the_conduction_band_meV": [4, 0, -26], "mean_distance_from_N_to_its_1_nearest_As_Å": [1.757, 1.756, 1.756], "mean_distance_from_As_to_its_3_nearest_O_Å": [1.673, 1.674, 1.674]}, "charge_0": {"direction": ["[1 0 0]", null, "[1 1 0]"], "change_in_formation_energy_meV": [-13, 0, 2], "mean_distance_from_N_to_its_1_nearest_As_Å": [1.647, 1.647, 1.647], "mean_distance_from_As_to_its_1_nearest_N_Å": [1.647, 1.647, 1.647]}, "(+1/0)_above_the_valence_band_eV": [1.585, 1.572, 1.554]}}, "run_times": ["HSE06 relaxation and search for lower states of the perfect supercell, in the DFT code (144 atoms): 24 s on one H200.", "HSE06 relaxation and search for lower states, in the DFT code, 2 runs (144 atoms): 30 to 35 s each on one H100.", "HSE06 relaxations and searches for lower states under strain of the perfect supercell, in the DFT code, 2 runs (144 atoms): 36 to 37 s each on one H100.", "HSE06 relaxations and searches for lower states under strain of the perfect supercell, in the DFT code, 2 runs (144 atoms): 39 to 68 s each on one H200.", "HSE06 relaxations and searches for lower states under strain, in the DFT code, 2 runs (144 atoms): 136 to 162 s each on one H100.", "DD-r²SCAN relaxation and search for lower states of the perfect supercell, in the DFT code (144 atoms): 47 s on one H200.", "DD-r²SCAN relaxation and search for lower states, in the DFT code, 2 runs (144 atoms): 37 to 46 s each on one H100.", "r²SCAN relaxation and search for lower states of the perfect supercell, in the DFT code (144 atoms): 97 s on 8 vCPUs (AMD EPYC).", "r²SCAN relaxation and search for lower states, in the DFT code, 2 runs (144 atoms): 103 to 175 s each on 8 vCPUs (AMD EPYC 9755)."]}